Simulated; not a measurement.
{"formula": "AcAsO4", "space_group": "P2_1/c", "property": "Bader charges", "method": {"name": "r²SCAN, with Bader's analysis of the density", "program": "our DFT code", "known_error": "In our tests on over 100 crystals, our DFT code's and VASP's mean charges of an element differed by 0.01 e in the median, and by about 0.3 e at most, in perchlorates, where our DFT code's match a calculation with all the electrons."}, "notes": ["A Bader charge is not an oxidation state: in a salt it's usually smaller, and in an alloy it also counts how the atoms share the space.", "Our own script averages the atoms' charges, and gives any maximum of the density on a bond between two like atoms of a non-metal or metalloid to those atoms.", "The values leave out spin–orbit coupling.", "The remaining notes are on the crystal's structure and ground state.", "The gap in r²SCAN is typically 20 to 30% too narrow, by our tests."], "caution": "The crystal's structure or ground state is in some doubt; see the notes after the results.", "structure": {"cell": {"a": 6.916, "b": 7.416, "c": 8.684, "beta": 126.6}, "sites": [["Ac", "4e", 0.1808, 0.1577, 0.2821], ["As", "4e", 0.3073, 0.6646, 0.1942], ["O", "4e", 0.106, 0.6633, 0.6127], ["O", "4e", 0.1858, -0.0017, 0.7476], ["O", "4e", 0.333, 0.612, 0.0173], ["O", "4e", 0.407, 0.2171, 0.1245]], "relaxed_in": "r²SCAN", "starting_structure": "a guess, made by putting other elements into another crystal's structure, and relaxing or resizing it with learned potentials"}, "values": {"mean_charges_e": {"Ac": 2.42, "As": 2.81, "O": -1.31}, "mean_basin_volumes_Å3": {"Ac": 20.9, "As": 7.7, "O": 15.2}}, "ground_state": {"method": "r²SCAN", "program": "our DFT code", "energy_above_hull_meV_per_atom": 0, "magnetic_order": "none"}, "notes_on_the_results": {"notes": ["The remaining notes are on the crystal's structure and ground state.", "Learned potentials relaxed some other structures of this formula and put them higher, and DFT didn't calculate them, so one may still be lower."]}, "run_times": {"this_property": ["Our DFT code, r²SCAN single point with Bader charges (24 atoms, 120 k-points): 35 s on 16 vCPUs (Intel Xeon)."]}}